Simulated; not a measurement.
{"property": "cleavage with guests", "host": "Ge", "host_structure": "diamond-cubic", "plane": "(1 1 1)", "guest": "H between sites", "coverage": "14.31 per nm², which is 2 in 1 of the plane's own cells", "series": ["The cleavage of diamond-cubic Ge on (1 1 1), with guests between sites, 2 in 1 cell", "The cleavage of diamond-cubic Ge on (1 1 1), with H between sites"], "definition": "The guests lie in an ordered sheet at the cut. The work of separation is the energy to part the crystal at a cut, per unit area, and so is the sum of the two new faces' energies. The rigid one moves the two sides apart with no atom relaxed, and the traction is its slope with the opening. The relaxed work's change for each guest is the guest's energy on the new face less that in the crystal, which is the segregation energy in Rice and Wang's theory of embrittlement. A negative one weakens the crystal. The number of guests is fixed, as in a fast fracture, and every cell is neutral. The relaxed work takes them from their lowest form in the crystal to their lowest on a face, and the rigid one parts the crystal as it has relaxed around them. The rigid values are those of one cut. The cut one layer further along, or one that leaves the guests on the other half, can be weaker. Other defects of the same atoms in the crystal, such as a guest on a host atom's site, with that atom pushed out, weren't searched, and may be lower. The z axis is the plane's normal, so a slab's upper face is (1 1 1).", "method": "r²SCAN in VASP 6.6.1 (a patched build), on 10 sites that are 16.4 Å thick, in a cell of 4.02 × 4.02 Å at 60°, with about 12.5 Å of vacuum once they're apart. The learned potential PET-MAD ranked the plane's cuts, of which r²SCAN's lowest was taken, and searched the clean faces for a reconstruction in this cell. It then relaxed the guest from a grid over the faces and from just under them, with the second on either face or in a molecule, and from the crystal's empty spheres and bonds near the cut, in 417 relaxations. r²SCAN relaxed the lowest forms, and every value and structure here is DFT's. In the crystal the plane's lattice and the cell's lean were held, and its height relaxed on the coarser mesh, so the traction at no opening isn't quite zero. Moments were tried with the guest in the crystal and on a face. Proposed forms in which a layer peels off, or a whole dense plane of a clean face slides onto other sites, were left out, since in a metastable crystal they begin another phase. The slab's middle, with 2 of its atoms, was held as in the crystal. The rest was relaxed on 25 k-points, and the energy is on 64 k-points, with Gaussian smearing of 0.1 eV and, where its faces differ, a dipole correction. A relaxation had that only if the slab has a gap and its two vacuum levels differ by over 1 eV. The closed cell has the same points in the plane, and its cut was opened by lengthening its third vector, with fewer points along that as it opens. All values are from plane waves to 600 eV and the PAW datasets Ge_d_GW and H_GW. Stresses were corrected for the basis's Pulay stress. Moments, parallel on each face, were tried on the atoms that lose bonds, in the rigid cut and in any low slab with a gap under 0.6 eV. A magnetic state is given if it's over 4 meV lower, so where moments are just setting in, a traction can be too high by a few per cent of the peak. PBEsol and r²SCAN+rVV10 repeated the key energies, and the traction at r²SCAN's peak, as single points on its structures, strained to their own lattices, but for r²SCAN+rVV10, which is on r²SCAN's. HSE06 repeated the relaxed work on the unstrained structures and 16 k-points, with r²SCAN's change to the finer mesh added. The other functionals had the starting moments of r²SCAN's magnetic states, and tried no others. Bader's charges are from critic2. In Si's buckled faces they make the raised atoms positive, though those are usually held to take the electrons, so they aren't a measure of how the dangling bonds are filled. Neighbours are listed out to 3.00 Å, or to 1.22 times the nearest one's distance if that is more, and gaps are those on the k-mesh. There is no spin–orbit coupling, zero-point motion or temperature.", "known_errors": "Values of this sort haven't been checked against measurements. In a few tests, a finer k-mesh, a thicker slab or single points in a second code, our DFT code, moved a guest's change in the relaxed work by about 0.01 eV, or under 1% of its cell's work. A harder search of 9 random cases moved none by over 0.01 eV. Those forms are included, but a face, or a guest on a site, may have a lower one too. The changes in the rigid work and the traction depend far more on the guest's form, and on how it lies to the cut: with N in AlN, two equally low forms give the first as 0.0 and −1.0 eV. ", "doubts": ["Some of these results are doubtful; see the notes after them."], "change_in_the_relaxed_work_eV_per_guest": {"r2SCAN": -1.06, "PBEsol": -1.04, "r2SCAN+rVV10": -1.13, "HSE06": -1.09}, "agreement_on_that_change": "The methods agree on the sign. They span 0.09 eV, or 8% of their mean size.", "change_in_the_relaxed_work_percent": {"r2SCAN": -99.9, "PBEsol": -98.8, "r2SCAN+rVV10": -96.4, "HSE06": -99.9}, "change_in_the_rigid_work_eV_per_guest": {"r2SCAN": -1.06, "PBEsol": -1.06, "r2SCAN+rVV10": -1.14}, "change_in_the_peak_traction_percent": {"r2SCAN": -98.5, "PBEsol": -100.2, "r2SCAN+rVV10": -97.3}, "agreement_on_the_traction's_change": "The methods agree on the sign. They span 2.9 percentage points, or 3% of their mean size.", "relaxed_work_of_separation_J_per_m2": {"with_guests": {"r2SCAN": 0.002, "PBEsol": 0.029, "r2SCAN+rVV10": 0.098, "HSE06": 0.003}, "clean": {"r2SCAN": 2.43, "PBEsol": 2.43, "r2SCAN+rVV10": 2.7, "HSE06": 2.49}}, "peak_traction_GPa": {"with_guests": {"r2SCAN": 0.25, "PBEsol": -0.03, "r2SCAN+rVV10": 0.47}, "clean": {"r2SCAN": 16.9, "PBEsol": 15.6, "r2SCAN+rVV10": 17.4}}, "cut": {"bonds_broken_in_the_cell": "1 Ge–Ge of 2.46 Å", "outermost_atoms": "1 Ge on both faces", "gap_between_its_atomic_planes_ang": 2.46}, "perfect_crystal_r2SCAN": {"space_group": "Fd-3m (227)", "conventional_cell_to_which_the_indices_refer": {"a_ang": 5.681}, "gap_eV": 0.31, "atoms": [{"element": "Ge", "neighbours_ang": "4 Ge at 2.460", "bader_charge_e": 0.0}]}, "guest_in_the_crystal_r2SCAN": {"guests": [{"distance_from_the_cut's_middle_ang": 1.09, "neighbours_ang": "1 Ge at 1.547, 1 H at 2.182", "bader_charge_e": -0.3}, {"distance_from_the_cut's_middle_ang": 1.09, "neighbours_ang": "1 Ge at 1.547, 1 H at 2.182", "bader_charge_e": -0.3}], "gap_eV": 0.57, "starts_on_the_coarser_mesh": [{"start": "one of the search's", "ended": "as the one given"}, {"start": "one of the search's", "energy_eV": 0.0}, {"start": "one of the search's", "energy_eV": 0.0}, {"start": "a shake of the best", "energy_eV": 0.0}], "structure": {"cell_ang": [[4.017, 0.0, 0.0], [2.009, 3.479, 0.0], [-2.009, -1.16, 19.076]], "atoms_ang": ["Ge 2.221 1.150 2.634", "Ge 4.229 2.309 3.409", "Ge 4.228 2.309 5.857", "Ge 6.236 3.468 6.671", "Ge 6.236 3.468 9.127", "Ge 8.244 4.627 9.939", "Ge 8.244 4.627 12.395", "Ge 10.252 5.786 13.209", "Ge 10.251 5.786 15.657", "Ge 12.259 6.945 16.433", "H 2.222 1.150 1.086", "H 0.207 -0.013 17.980"]}}, "guest_on_a_face_r2SCAN": {"guests": [{"face": "upper", "height_over_the_host's_outermost_atom_ang": 1.54, "neighbours_ang": "1 Ge at 1.543", "bader_charge_e": -0.31}, {"face": "lower", "height_over_the_host's_outermost_atom_ang": 1.54, "neighbours_ang": "1 Ge at 1.543", "bader_charge_e": -0.3}], "slab_gap_eV": 0.58, "ionisation_energy_of_the_highest_filled_level_which_may_be_a_surface_state_eV": 4.47, "starts_on_the_coarser_mesh": [{"start": "one of the search's", "ended": "as the one given"}, {"start": "a shake of the best", "energy_eV": 0.0}, {"start": "the parted crystal", "energy_eV": 0.0}], "structure": {"cell_ang": [[4.017, 0.0, 0.0], [2.009, 3.479, 0.0], [0.0, 0.0, 26.4]], "atoms_ang": ["Ge 2.008 1.160 6.321", "Ge 4.017 2.320 7.098", "Ge 4.017 2.320 9.545", "Ge 6.025 3.480 10.356", "Ge 6.025 3.480 12.809", "Ge 8.034 4.639 13.629", "Ge 8.034 4.639 16.082", "Ge 10.042 5.799 16.894", "Ge 10.042 5.799 19.341", "Ge 12.051 6.958 20.118", "H 2.008 3.480 21.661", "H 2.008 1.160 4.778"]}}, "clean_slab_r2SCAN": {"slab_gap_eV": 0.0, "work_function_eV": 4.5, "moment_muB_per_cell": 1.65, "largest_move_from_the_crystal's_sites_ang": 0.04}, "rigid_opening_with_guests_r2SCAN": {"columns": ["opening_ang", "energy_J_per_m2", "traction_GPa", "gap_eV"], "rows": ["0 | 0.0 | -0.44 | 0.57", "0.25 | -0.007 | -0.26 | 0.58", "0.45 | -0.007 | 0.0 | 0.58", "0.65 | -0.007 | 0.04 | 0.58", "0.9 | -0.005 | 0.2 | 0.58", "1.08 | -0.004 | 0.19 | 0.58", "1.4 | -0.003 | 0.16 | 0.58", "2.2 | -0.002 | 0.25 | 0.58", "apart | 0.003 | – | 0.58"]}, "rigid_opening_clean_r2SCAN": {"columns": ["opening_ang", "energy_J_per_m2", "traction_GPa", "gap_eV", "largest_moment_muB"], "rows": ["0 | 0.0 | 0.07 | 0.31 | –", "0.25 | 0.195 | 13.2 | 0.12 | –", "0.45 | 0.499 | 16.4 | 0.02 | –", "0.6 | 0.753 | 16.9 | 0.12 | –", "0.65 | 0.837 | 16.9 | 0.11 | –", "0.9 | 1.246 | 15.5 | 0.0 | –", "1.4 | 1.896 | 10.4 | 0.0 | –", "2.2 | 2.319 | 2.15 | 0.0 | 0.25", "apart | 2.442 | – | 0.0 | 0.27"]}, "notes_on_the_results": {"doubts": ["The guests by themselves part the crystal by 2.7 Å, so the work is only what is left of it. A work under about 0.02 J/m², or a traction under about 0.5 GPa, is within its error of zero."]}, "run_times": ["r²SCAN relaxation of the crystal, in VASP (2 atoms): 154 s on 16 vCPUs (AMD EPYC).", "a search of cuts and their faces on the learned potential PET-MAD (10 atoms): 93 s on 16 vCPUs (AMD EPYC).", "r²SCAN relaxation of a slab, in VASP, 5 runs (10 to 12 atoms): 158 to 1,195 s each on 16 vCPUs (AMD EPYC).", "r²SCAN relaxation of a slab, from a shake, in VASP, 2 runs (10 to 12 atoms): 934 to 1,129 s each on 16 vCPUs (AMD EPYC, Intel Xeon).", "a search of faces in a wider cell on the learned potential PET-MAD (10 atoms): 128 s on 16 vCPUs (AMD EPYC).", "r²SCAN trial of moments, in VASP, 6 runs (10 to 12 atoms): 165 to 264 s each on 16 vCPUs (AMD EPYC, Intel Xeon).", "a search of a guest's sites on the learned potential PET-MAD (10 atoms): 152 s on 16 vCPUs (AMD EPYC).", "r²SCAN single point of the closed cell, in VASP, 5 runs (10 to 12 atoms): 35 to 316 s each on 16 vCPUs (AMD EPYC, Intel Xeon).", "r²SCAN single point of a slab, in VASP, 6 runs (10 to 12 atoms): 94 to 1,030 s each on 16 vCPUs (AMD EPYC).", "r²SCAN single point of a partly opened cut, in VASP, 14 runs (10 to 12 atoms): 248 to 1,264 s each on 16 vCPUs (AMD EPYC, Intel Xeon).", "PBEsol relaxation of the crystal, in VASP (2 atoms): 26 s on 16 vCPUs (AMD EPYC).", "PBEsol single point of the closed cell, in VASP, 2 runs (10 to 12 atoms): 41 to 123 s each on 16 vCPUs (AMD EPYC).", "PBEsol single point of a slab, in VASP, 4 runs (10 to 12 atoms): 91 to 169 s each on 16 vCPUs (AMD EPYC).", "PBEsol single point of a partly opened cut, in VASP, 2 runs (10 to 12 atoms): 60 to 198 s each on 16 vCPUs (AMD EPYC, Intel Xeon).", "r²SCAN+rVV10 single point of the closed cell, in VASP, 2 runs (10 to 12 atoms): 118 to 291 s each on 16 vCPUs (AMD EPYC).", "r²SCAN+rVV10 single point of a slab, in VASP, 4 runs (10 to 12 atoms): 256 to 1,034 s each on 16 vCPUs (AMD EPYC, Intel Xeon).", "r²SCAN+rVV10 single point of a partly opened cut, in VASP, 2 runs (10 to 12 atoms): 493 to 520 s each on 16 vCPUs (AMD EPYC, Intel Xeon).", "HSE06 single point of the closed cell, in VASP, 2 runs (10 to 12 atoms): 421 to 652 s each on 32 vCPUs (AMD EPYC).", "HSE06 single point of a slab, in VASP, 2 runs (10 to 12 atoms): 615 to 2,545 s each on 32 vCPUs (AMD EPYC, Intel Xeon).", "a search of a guest's sites in the crystal on the learned potential PET-MAD (10 atoms): 86 s on 16 vCPUs (Intel Xeon).", "r²SCAN relaxation of the crystal with its guest, in VASP, 3 runs (12 atoms): 403 to 805 s each on 16 vCPUs (AMD EPYC).", "r²SCAN relaxation of the crystal with its guest, from a shake, in VASP (12 atoms): 880 s on 16 vCPUs (Intel Xeon)."]}